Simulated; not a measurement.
{"material": "P-6m2 TaN(10-10) on Fm-3m PbS(100)", "family": "metals on semiconductors and insulators", "design": {"substrate": "PbS", "film": "TaN P-6m2", "fit": 1}, "method": "One abrupt interface between two stoichiometric slabs in vacuum, at 0 K, with the film strained to the substrate. Indices are on the axes of each space group's standard setting. Each crystal was relaxed beforehand in r²SCAN+rVV10 in VASP. The learned potential PET-MAD ranked its faces and endings, and with D3 chose the arrangement, and but for magnetic metals and some other magnets set the film's thinning and inner displacements and each slab's far face, which DFT holds as they are. r²SCAN+rVV10 in our DFT code (PAW, 480 eV, dipole correction) relaxed up to 6 Å on each side of the interface, and the same atoms of each slab alone, for up to three pairs of endings. The values are those of the pair with the highest work of separation less the cost of its two cuts, which is the potential's less what the bare slabs gain in DFT. Band edges are those of the unstrained bulk crystals in HSE06, plus any spin–orbit shift, lined up by the atoms' potentials in each slab's middle, and followed to the interface along any field there. The spin–orbit shifts of PbS are HSE06's own, on that build. They're how far the whole zone's edges move, against the mean potential, when the coupling is turned on.", "check_against_measurements": {"summary": "The barriers were compared with published measurements on 249 pairs, whatever face was measured and with a pair's two barriers related by its measured gap, and were 0.45 eV off for electrons and 0.53 for holes (root mean square), with the largest misses on wide gaps. Their differences between two substrates under one metal beat predicting none, though for electrons only narrowly without the gaps of over 5 eV, but those between two metals on one substrate didn't: they were 0.44 eV off against 0.38, though 70% of those measured at 0.2 eV or more had the right sign. The works were compared with those of 62 pairs, mostly from liquid drops on ceramics or glass and then raised by 28% (the median by which the solid metals' calculated surface energies exceed their liquids' measured surface tensions), and were 0.76 J/m² too high on average, most of all on nitrides, SiC and diamond, and their differences were worse than predicting none (1.04 against 0.54 J/m²). The dipole is unchecked. Where two metals' barriers were calculated to differ by 0.65 eV or more, the measured difference was typically a third of that, so a ranking of metals is the calculation's, and may not hold in real contacts. The 25 electron barriers that were calculated at 0.6 eV or less, with 1.5 eV or more for holes, were 0.5 eV too low on average. About a fifth of the library was added after this comparison: most of its magnets, ordered alloys and semimetals, every crystal of over 24 atoms, and those with Pr, Nd or a noble gas. Eleven electron barriers with those metals, seven of them Cr's, were then 0.77 eV off, or 0.43 without Cr on BN, which was 2.2 eV too low. Three more were stopped unfinished.", "properties": {"electron barrier": {"bar": "missed, with an error in a change of substrate of 0.63 eV, against a bar of 0.40 and 1.31 for predicting no change", "least_change_taken_as_resolved": "0.65 eV"}, "hole barrier": {"bar": "missed, with an error in a change of substrate of 0.80 eV, against a bar of 0.40 and 1.71 for predicting no change", "least_change_taken_as_resolved": "0.8 eV"}}, "failed": {"a barrier's change between two metals on one substrate": "an error of 0.44 eV, against a bar of 0.40 and 0.38 for predicting no change", "work of separation": "an error in a change of 1.04 J/m², against a bar of 0.45 and 0.54 for predicting no change"}}, "known_limit": "Against measurements of liquid metals on crystals with a gap, this method's works of separation did worse than predicting no change. They are those of ideal, clean faces, and can be many times the measured ones, above all on diamond, SiC and nitrides. Our DFT code often warns that a k-mesh, which is shifted off Γ, lacks the crystal's symmetry. For 107 bulk crystals with that warning, the HSE06 gaps were within 0.1 eV of VASP's. Its effect on the slabs is untested.", "warnings": ["Nothing tests how far the two crystals would react in time, or whether this interface could be grown. Other faces, endings or oxygen contents can give very different values."], "caution": "Some of these results are doubtful; see the notes after them.", "substrate": {"formula": "PbS", "space_group": "Fm-3m", "lattice_lengths_A": [5.944, 5.944, 5.944], "face": "(100)", "cells_in_the_ending": 1, "outer_planes_before_relaxing": "PbS, PbS at 3.0 Å", "on_the_relaxed_bare_face": "each element's outermost atom lies at a depth of 0.0 Å for Pb and 0.0 Å for S", "hse06_gap_eV": 0.3, "r2scan_rvv10_gap_without_spin_orbit_coupling_eV": 0.59, "spin_orbit_coupling_included": true, "bare_ionisation_energy_eV": 4.4, "bare_electron_affinity_eV": 4.1}, "film": {"formula": "TaN", "space_group": "P-6m2", "lattice_lengths_A": [2.931, 2.931, 2.881], "face": "(10-10)", "cells_in_the_ending": 1, "outer_planes_before_relaxing": "N, Ta at 0.8 Å, N at 2.5 Å", "on_the_relaxed_bare_face": "each element's outermost atom lies at a depth of 0.0 Å for N and 0.6 Å for Ta", "note": "The lattice lengths are the unstrained crystal's, and the bare levels the strained film's.", "bare_work_function_eV": 5.37}, "fit": "2 cells of TaN(10-10) on 1 of PbS(100), with [1-21-3] along [011], in 17.7 Å² and 36 atoms; the film is strained by +3.2% and +1.4% in the plane and −0.7% along its normal", "values": {"electron_barrier_eV": 0.22, "hole_barrier_eV": 0.09, "work_of_separation_J_per_m2": 0.78, "shortest_distance_across_A": 3.09, "interface_dipole_eV": 1.06}, "standard_errors": {"electron_barrier_eV": 0.2, "hole_barrier_eV": 0.2, "interface_dipole_eV": 0.2}, "definitions": {"electron_barrier_eV": "The substrate's conduction edge less the Fermi level.", "hole_barrier_eV": "The Fermi level less the substrate's valence edge.", "work_of_separation_J_per_m2": "The energy to part the interface into two relaxed slabs, with the film still strained.", "shortest_distance_across_A": "The shortest distance between an atom of the substrate and one of the film.", "interface_dipole_eV": "How far joining raises the film's levels against the substrate's, from where a common vacuum level puts them.", "standard_errors": "Rough allowances for tied endings, a field in a slab, charge in r²SCAN's bands or a semimetal's gap on the k-mesh. They aren't statistical, and leave out the method's own error."}, "search": ["the learned potential PET-MAD, with D3's dispersion, relaxed 32 placings, and has a work of separation of 0.83 J/m² for this one", "PbS ends, before relaxing and in one cell of its face, in PbS, PbS at 3.0 Å", "TaN ends, before relaxing and in one cell of its face, in N, Ta at 0.8 Å, N at 2.5 Å"], "other_endings": [], "bonding": "shortest distance across 3.09 Å (N–Pb, the film's atom first); contacts within 1.17 times their covalent radii and 0.7 Å of both atoms' shortest: Ta–S 5.7 per nm² at 3.11 Å, Ta–Pb 5.7 per nm² at 3.15 Å", "structure": {"cell_A": [[4.203, 0.0, 0.0], [0.0, 4.203, 0.0], [0.0, 0.0, 48.0]], "symbols": "Pb S Pb S Pb S Pb S Pb S Pb S Pb S Pb S Ta N Ta N Ta N Ta N Ta N Ta N Ta N Ta N Ta N Ta N", "substrate_atoms": 16, "positions_from_the_learned_potential_A": [[2.11, 2.1, 7.03], [0.01, 0.01, 7.08], [0.0, 4.2, 9.85], [2.11, 2.1, 9.81], [2.1, 2.1, 12.96], [0.0, 0.0, 12.96], [0.0, 0.0, 15.93], [2.1, 2.1, 15.93], [2.1, 2.1, 18.91], [0.0, 0.0, 18.91], [0.0, 0.0, 21.88], [2.1, 2.1, 21.88], [2.12, 2.1, 24.92], [0.02, 0.01, 24.94], [4.2, 4.06, 27.83], [2.13, 2.21, 27.7], [0.04, 0.22, 40.97], [2.14, 0.22, 40.2], [3.19, 1.27, 38.51], [1.08, 1.27, 37.66], [0.04, 0.21, 35.99], [2.14, 0.21, 35.15], [3.19, 1.27, 33.46], [1.09, 1.27, 32.65], [2.14, 2.31, 30.8], [2.14, 0.2, 30.3], [2.14, 2.32, 40.97], [0.03, 2.32, 40.2], [1.09, 3.37, 38.51], [3.18, 3.37, 37.66], [2.14, 2.32, 35.99], [0.04, 2.32, 35.15], [1.09, 3.36, 33.46], [3.19, 3.36, 32.66], [0.04, 0.21, 30.95], [0.03, 2.32, 30.29]], "relaxed_positions_A": [[2.11, 2.1, 7.03], [0.01, 0.01, 7.08], [0.0, 4.2, 9.85], [2.11, 2.1, 9.81], [2.1, 2.1, 12.96], [0.0, 0.0, 12.96], [0.0, 0.0, 15.93], [2.1, 2.1, 15.93], [2.1, 2.1, 18.91], [0.0, 0.0, 18.91], [0.0, 0.0, 21.88], [2.1, 2.1, 21.88], [2.11, 2.11, 24.93], [0.02, 0.04, 24.99], [4.2, 4.09, 27.79], [2.13, 2.2, 27.72], [0.03, 0.21, 40.96], [2.13, 0.21, 40.19], [3.19, 1.26, 38.5], [1.08, 1.26, 37.65], [0.03, 0.2, 35.98], [2.14, 0.2, 35.14], [3.19, 1.26, 33.46], [1.08, 1.25, 32.65], [2.14, 2.3, 30.83], [2.14, 0.19, 30.32], [2.14, 2.31, 40.96], [0.03, 2.31, 40.19], [1.08, 3.36, 38.5], [3.18, 3.36, 37.65], [2.14, 2.31, 35.98], [0.04, 2.3, 35.14], [1.09, 3.35, 33.46], [3.19, 3.36, 32.65], [0.03, 0.2, 30.93], [0.03, 2.31, 30.32]], "largest_force_eV_per_A": 0.05}, "notes_on_the_results": {"warnings": ["Spin–orbit coupling may close or invert PbS's gap, so its edges may be out by a few tenths of an eV.", "The Fermi level has reached r²SCAN's own valence band, whose carriers hold it back, so the barriers are less sure. The edges are read just behind the relaxed atoms.", "The comparison with measurements had no search of the whole zone, and took every spin–orbit shift from r²SCAN, so it doesn't test how the edges of PbS are found here."]}, "run_times": ["structure search with the learned potential PET-MAD and D3 (36 atoms): 94 s on 16 vCPUs (AMD EPYC).", "r²SCAN+rVV10 potentials and edges of a bulk crystal in our DFT code (2 atoms): 5 s on 16 vCPUs (AMD EPYC).", "HSE06 band edges of a bulk crystal in our DFT code (2 atoms): 8 s on 16 vCPUs (AMD EPYC).", "r²SCAN+rVV10 relaxation of a slab in our DFT code, 3 runs (16 to 36 atoms): 15 to 76 s each on 16 vCPUs (AMD EPYC, Intel Xeon).", "r²SCAN+rVV10 single point of a slab in our DFT code, 3 runs (16 to 36 atoms): 12 to 138 s each on 16 vCPUs (AMD EPYC, Intel Xeon).", "HSE06 band edges of PbS, at listed points and over the zone, in our DFT code (2 atoms): 9 s on 16 vCPUs (AMD EPYC).", "HSE06 band edges of PbS over the zone, without and with spin–orbit coupling, each started from r²SCAN, in our DFT code (2 atoms): 54 s on 16 vCPUs (Intel Xeon)."]}